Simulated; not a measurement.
{"formula": "AgBi3Te5", "space_group": "C2/m", "property": "Bader charges", "method": {"name": "r²SCAN+rVV10, with Bader's analysis of the density", "program": "our DFT code", "known_error": "In our tests on over 100 crystals, our DFT code's and VASP's mean charges of an element differed by 0.01 e in the median, and by about 0.3 e at most, in perchlorates, where our DFT code's match a calculation with all the electrons."}, "notes": ["Sites are numbered by element in the order of the structure's list, and are given only where an element's atoms differ by 0.05 e or more.", "A Bader charge is not an oxidation state: in a salt it's usually smaller, and in an alloy it also counts how the atoms share the space.", "Our own script averages the atoms' charges, and gives any maximum of the density on a bond between two like atoms of a non-metal or metalloid to those atoms.", "The values leave out spin–orbit coupling.", "The remaining notes are on the crystal's structure and ground state.", "The ground state's band edges weren't searched for again with spin–orbit coupling, so its gap with that may be too wide. The ground state's two gaps alone don't show whether spin–orbit coupling has inverted the bands.", "r²SCAN+rVV10 puts Cu's and Ag's filled d levels too high, so such a compound's gap is typically 0.6 to 1.1 eV too narrow, and can close.", "With spin–orbit coupling a gap in r²SCAN+rVV10 is usually too narrow, unless the bands are inverted, so it needn't be nearer the real one than the gap without."], "structure": {"cell": {"a": 14.661, "b": 4.412, "c": 18.42, "beta": 94.15}, "sites": [["Ag", "2a", 0, 0, 0], ["Ag", "2d", 0, 0.5, 0.5], ["Bi", "4i", 0.0295, 0, 0.2862], ["Bi", "4i", 0.2424, 0, 0.6069], ["Bi", "4i", 0.2809, 0, 0.1058], ["Te", "4i", 0.0707, 0, 0.8623], ["Te", "4i", 0.1328, 0, 0.4476], ["Te", "4i", 0.3369, 0, 0.7592], ["Te", "4i", 0.357, 0, 0.9627], ["Te", "4i", 0.4084, 0, 0.3596]], "relaxed_in": "r²SCAN+rVV10", "starting_structure": "a guess, made by putting other elements into another crystal's structure, and relaxing or resizing it with learned potentials"}, "values": {"mean_charges_e": {"Ag": 0.22, "Bi": 0.77, "Te": -0.51}, "charges_of_unlike_sites_e": {"Te1": -0.49, "Te2": -0.52, "Te3": -0.53, "Te4": -0.43, "Te5": -0.57}, "mean_basin_volumes_Å3": {"Ag": 21.3, "Bi": 27.8, "Te": 38.5}}, "ground_state": {"method": "r²SCAN+rVV10", "program": "our DFT code", "energy_above_hull_meV_per_atom": 25, "magnetic_order": "none"}, "run_times": {"this_property": ["Our DFT code, r²SCAN+rVV10 single point with Bader charges (18 atoms, 80 k-points): 38 s on 16 vCPUs (AMD EPYC)."]}}